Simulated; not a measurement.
{"film": "amorphous Ga–Zn oxide (Ga:Zn = 1:1)", "defect": "one H in an oxygen vacancy", "series": "Single H atoms in oxygen vacancies in amorphous Ga–Zn oxide (Ga:Zn = 1:1), from site to site", "method": "Plane-wave PAW DFT in our DFT code, at the one k-point (¼, ¼, ¼) and at the film's own fixed lattice. r²SCAN found the structures, with the middle of a smooth cutoff at 330 eV in the searches and then at 540 eV. HSE06, DD-PBE0 and HISS are single points at those structures, at 510 eV. DD-PBE0 has 1/ε∞ = 0.306 of exact exchange, by the film's calculated ε∞, and HISS is a double range-separated hybrid. An even number of electrons was relaxed without spin, and then tested for a lower magnetic state in r²SCAN, but in the hybrids only at saddles with a narrow gap. \"HSE06, relaxed\" is no single point, but has each structure converged again in HSE06. At each charge DFT relaxed starting structures about the site, and for a full shell that stayed there a learned potential proposed more. The lowest form at the site was taken, which needn't be the lowest in the cell. Where hops were searched, it then settled, step by step, into any lower minimum that it reaches with its electrons kept, either over less than 0.2 eV or, if that minimum is no hop away, by a way no higher than its lowest hop. Values are for the settled form unless they say otherwise. Only forms with the H on metal were searched, and a hydroxyl beside trapped electrons may lie lower. Further electrons count as the defect's if a metal within 4.2 Å of the H has a good share of them, so their trap may be a new bond beside it. Some starts at −1 moved metals or an O by 1 to 3 Å to make room for one, and how fast such a form arises is unknown. The learned potential followed up only the first round of those starts, and only where that gave a new or lower form. A hop moves an O or H by over 1.5 Å to another site, or changes what an H is bonded to. It keeps any trapped electrons at every minimum and saddle on its way, and in r²SCAN has a barrier back of at least 0.15 eV. Its barrier is r²SCAN's highest saddle over the start, with no zero-point energy or correction for images. Where it has several, those within 0.1 eV of that one were tested too, and some lower ones, as where its prefactor is large. Its rate adds the waiting time over any of them that lengthens the wait by a quarter or more in some method. An untested one may still be the slowest. A rate is along that one way, and counts no time in any minimum but the start. A hop's end may fall further. A single hop may be undone, so these aren't the activation energies of diffusion. Climbing-image nudged elastic bands (NEBs) ran towards the likeliest neighbouring minima. A saddle was sought at each hump, and any that converged was relaxed down both sides, until saddles, or NEBs with no hump, joined the two ends, or a few rounds had run. The lowest hops found are given, with each sort of end in turn. Rates are from harmonic transition-state theory with quantum modes and no thermal expansion, times Skodje and Truhlar's tunnelling factor for a parabolic barrier. A prefactor is one saddle's rate divided by exp(−barrier/kT), so it includes the zero-point energy, which the barrier leaves out. Every method's rate has r²SCAN's prefactor, in which any other mode within 15 cm⁻¹ of zero counts as 15. The modes are the whole cell's, at the lower cutoff. Structures and charges are r²SCAN's. In, Ga and Zn count as bonded to O within 2.65, 2.35 and 2.5 Å, and to H within 2.45, 2.2 and 2.25. A bond to O is broken or made if it passes that by 0.15 Å on both sides. Coordinates are in Å from the O, the vacant site, the H or the middle of two H.", "film's_making": "The film is modelled by 8 cubic, periodic and stoichiometric cells of 162 atoms, with no surface and no hydrogen of their own. A learned potential cooled each from a melt, at 10 K/ps from 1,900 to 700 K, at no pressure. r²SCAN relaxed the cells to zero pressure, though a cube keeps a shear stress of about 1 GPa, and aged them: it put a vacancy (neutral, and +2) or a proton at each O, or a hydride beside each metal atom, relaxed, undid that and relaxed again, and kept any form that was over 0.04 eV lower with no O–O or metal–metal bond. A wider search can still find lower ones. A sputtered or ALD film isn't made so, and its structure may differ.", "known_errors": "At 34 sites r²SCAN's search was repeated with twice the effort and another seed. Of their 50 lowest barriers, 37 stayed within 0.05 eV. The rest moved by a median of 24%, and three several-fold, mostly as the defect began in another form. At the full cutoff and with opposite finite differences, 12 hops' r²SCAN prefactors moved by 0.08 of a decade (root mean square; 20%), but the harmonic approximation itself wasn't tested. Converged again in cells eight times as large, in r²SCAN at the lower cutoff, 61 barriers moved by 0.10 eV (root mean square; 12% of their mean), and most where the defect rearranges the film widely. Nine more had saddles whose filled level lay over r²SCAN's conduction edge or within 0.3 eV of it, and at least four of those ionised. Even with their electrons kept at the defect, the nine fell by 25% on average (17% in HSE06 at those structures), and two by over 75%. At the same structures, 31 r²SCAN barriers differed in VASP by 0.05 eV (root mean square; 6%). Against the RPA at the same structures, 36 barriers of defects with H were on average 12% lower in r²SCAN, and 7 to 8% in HSE06 and DD-PBE0, while HISS's scattered by 12%. For 24 of bare vacancies, the root mean square difference was 5% in HSE06 and DD-PBE0, 10% in r²SCAN and 14% in HISS.", "lab_check": "We found no measured barrier or rate that is known to be this defect's, so these values are unchecked. Models of films' anneals and transistors' drift that were built on like calculations have missed their tests against measurements.", "cell": {"atoms": "Ga36 Zn36 O90", "side_Å": 12.71, "film's_density_g/cm³": 5.17}, "site": "cell 3, site 128 (GaZn3), an O that was chosen at random, apart from its cell's others", "charges": [{"charge": "+1", "start": {"vacant_O_site_in_the_perfect_film": {"its_metals_(and_how_many_O_each_has)": "Zn at 1.90 Å (3 O), Ga at 1.97 Å (5 O), Zn at 2.01 Å (4 O), Zn at 2.03 Å (4 O)", "Bader_charge_e": -1.29, "electron's_potential_energy_over_the_mean_at_O_eV": -0.25}, "hydrogen_is": "H on metal", "hydrogen": [{"nearest_O_Å": 2.258, "its_metals": "Zn at 1.54 Å (2 O), Zn at 1.79 Å (4 O)", "Bader_charge_e": -0.41}]}, "search": "36 relaxations at neighbouring places, 22 NEBs and 28 saddles", "hops": [{"hop": "H moves among the metals", "saddles_on_the_way": 1, "H_moves_Å": [3.7], "film's_change": {"furthest_move": "Zn by 1.82 Å", "move_over_0.5_Å": "2 Zn and 2 O", "bonds_broken": "1 Ga–O and 1 Zn–O", "bonds_made": "1 Zn–O"}, "saddle": {"its_unstable_mode_moves_most": "H", "hydrogen": [{"nearest_O_Å": 2.28, "its_metals": "Zn at 1.53 Å (2 O), Zn at 2.03 Å (4 O)", "Bader_charge_e": -0.4}], "atoms_within_3.5_Å_of_the_moving_H_xyz": "H 0.00 0.00 0.00; Zn -0.80 0.19 -1.29; Zn -0.15 1.19 1.64; Ga 2.22 0.34 -0.30; O 0.71 -0.49 2.11; O 1.48 1.86 0.54; O 2.02 -1.23 -1.19; Zn 0.03 -2.22 1.67; O -2.03 1.20 1.51; O -0.27 -0.82 -2.75; O -2.29 1.34 -1.50; Ga -2.50 2.26 0.10; O 0.16 -3.44 0.21", "imaginary_wavenumber_cm⁻¹": 84}, "end": {"hydrogen_is": "H on metal", "hydrogen": [{"nearest_O_Å": 2.542, "its_metals": "Zn at 1.55 Å (2 O), Zn at 1.85 Å (4 O)", "Bader_charge_e": -0.41}]}, "end_over_the_start_eV": {"r²SCAN": 0.05, "HSE06": 0.03, "DD-PBE0": 0.02, "HISS": 0.02}, "barrier_eV": {"r²SCAN": 0.39, "HSE06": 0.35, "DD-PBE0": 0.34, "HISS": 0.34, "HSE06, relaxed": 0.35}, "barrier's_range_across_methods": {"eV": 0.05, "percent_of_their_mean": 15}, "zero-point_change_eV": 0.0, "rates": {"100 °C": {"prefactor_THz": 4.4, "log10_of_the_rate_per_second": {"r²SCAN": 7.3, "HSE06": 7.9, "DD-PBE0": 8.0, "HISS": 8.1, "HSE06, relaxed": 7.9}, "range_in_decades": 0.7, "H's_rate_over_D's": 1.1}, "250 °C": {"prefactor_THz": 4.4, "log10_of_the_rate_per_second": {"r²SCAN": 8.9, "HSE06": 9.3, "DD-PBE0": 9.4, "HISS": 9.4, "HSE06, relaxed": 9.3}, "range_in_decades": 0.5, "H's_rate_over_D's": 1.1}, "400 °C": {"prefactor_THz": 4.5, "log10_of_the_rate_per_second": {"r²SCAN": 9.7, "HSE06": 10.0, "DD-PBE0": 10.1, "HISS": 10.1, "HSE06, relaxed": 10.0}, "range_in_decades": 0.4, "H's_rate_over_D's": 1.1}}, "notes": ["At the end, relaxing in HSE06 led to another structure, with a move of 0.6 Å, so that has no value."]}, {"hop": "from H on metal to a hydroxyl", "saddles_on_the_way": 1, "H_moves_Å": [2.06], "film's_change": {"furthest_move": "Zn by 0.71 Å", "move_over_0.5_Å": "1 Zn", "bonds_broken": "1 Zn–O"}, "saddle": {"its_unstable_mode_moves_most": "H", "hydrogen": [{"nearest_O_Å": 1.36, "next_O_Å": 2.69, "between_those_O_Å": 2.99, "nearest_O's_metals": "Ga at 1.88 Å (4 O), Ga at 2.02 Å (5 O), Zn at 2.09 Å (4 O)", "its_metals": "Zn at 1.64 Å (2 O)", "Bader_charge_e": 0.08}], "atoms_within_3.5_Å_of_the_moving_H_xyz": "H 0.00 0.00 0.00; O -1.36 0.03 -0.10; Zn 1.30 -0.87 -0.50; Ga -1.31 0.44 1.74; Zn 1.66 1.42 1.28; Ga -1.59 1.24 -1.71; O -0.14 1.83 1.97; O -0.64 -0.95 2.71; O -0.02 1.31 -2.67; Zn -2.42 -1.61 -0.82; O 1.04 -2.60 -1.17; O 1.89 2.45 -0.37; O -1.19 2.86 -0.72; O 2.49 -0.08 -2.19; O -2.47 -0.43 -2.32; Zn 1.16 -0.71 3.14", "imaginary_wavenumber_cm⁻¹": 1112}, "end": {"hydrogen_is": "a hydroxyl", "hydrogen": [{"nearest_O_Å": 0.996, "next_O_Å": 2.9, "between_those_O_Å": 2.99, "nearest_O's_metals": "Ga at 1.93 Å (4 O), Zn at 2.15 Å (4 O), Ga at 2.17 Å (5 O)", "Bader_charge_e": 0.48}], "trapped_electrons": {"of_the_highest_filled_level": "Zn with 2 O has 27% (and gains 0.82 e), Zn with 4 O has 11% (and gains 0.19 e)", "closest_of_those_metals": "Zn–Zn at 2.67 Å, against 3.19 in the perfect film"}}, "end_over_the_start_eV": {"r²SCAN": 1.14, "HSE06": 1.14, "DD-PBE0": 1.22, "HISS": 1.4}, "barrier_eV": {"r²SCAN": 1.52, "HSE06": 1.62, "DD-PBE0": 1.72, "HISS": 1.93, "HSE06, relaxed": 1.62}, "barrier's_range_across_methods": {"eV": 0.41, "percent_of_their_mean": 24}, "zero-point_change_eV": -0.09, "rates": {"100 °C": {"prefactor_THz": 430.0, "log10_of_the_rate_per_second": {"r²SCAN": -5.9, "HSE06": -7.3, "DD-PBE0": -8.6, "HISS": -11.4, "HSE06, relaxed": -7.3}, "range_in_decades": 5.5, "H's_rate_over_D's": 3.1}, "250 °C": {"prefactor_THz": 170.0, "log10_of_the_rate_per_second": {"r²SCAN": -0.4, "HSE06": -1.4, "DD-PBE0": -2.4, "HISS": -4.3, "HSE06, relaxed": -1.4}, "range_in_decades": 3.9, "H's_rate_over_D's": 2.1}, "400 °C": {"prefactor_THz": 110.0, "log10_of_the_rate_per_second": {"r²SCAN": 2.7, "HSE06": 1.9, "DD-PBE0": 1.2, "HISS": -0.4, "HSE06, relaxed": 1.9}, "range_in_decades": 3.1, "H's_rate_over_D's": 1.8}}, "notes": ["At the end, relaxing in HSE06 led to another structure, with a move of 1.1 Å, so that has no value."]}, {"hop": "H moves among the metals", "saddles_on_the_way": 1, "H_moves_Å": [2.66], "film's_change": {"furthest_move": "Zn by 0.67 Å", "move_over_0.5_Å": "2 Zn", "bonds_broken": "1 Zn–O", "bonds_made": "3 Zn–O"}, "saddle": {"its_unstable_mode_moves_most": "H", "hydrogen": [{"nearest_O_Å": 2.29, "its_metals": "Zn at 1.61 Å (3 O)", "Bader_charge_e": -0.42}], "atoms_within_3.5_Å_of_the_moving_H_xyz": "H 0.00 0.00 0.00; Zn -1.02 0.92 0.84; Ga 2.23 0.23 -0.29; O 0.07 -1.25 1.92; O 1.63 -1.58 -0.53; O -1.08 1.88 -0.91; Ga -0.27 1.02 -2.27; O 1.58 0.87 -1.95; O -0.51 -0.83 -2.49; Zn -2.00 -1.44 -1.19; Ga 0.84 -2.52 0.89; O -0.28 1.63 2.50; Ga 1.16 -1.75 -2.33; O 2.47 1.97 0.37; Ga 0.59 -0.05 3.27; O -2.87 1.04 1.46; Zn 1.37 2.44 1.98", "imaginary_wavenumber_cm⁻¹": 622}, "end": {"hydrogen_is": "H on metal", "hydrogen": [{"nearest_O_Å": 2.27, "its_metals": "Ga at 1.59 Å (4 O), Zn at 1.83 Å (4 O)", "Bader_charge_e": -0.45}]}, "end_over_the_start_eV": {"r²SCAN": 0.69, "HSE06": 0.73, "DD-PBE0": 0.74, "HISS": 0.79, "HSE06, relaxed": 0.72}, "barrier_eV": {"r²SCAN": 1.54, "HSE06": 1.57, "DD-PBE0": 1.59, "HISS": 1.7, "HSE06, relaxed": 1.57}, "barrier's_range_across_methods": {"eV": 0.16, "percent_of_their_mean": 10}, "zero-point_change_eV": -0.04, "rates": {"100 °C": {"prefactor_THz": 34.0, "log10_of_the_rate_per_second": {"r²SCAN": -7.2, "HSE06": -7.7, "DD-PBE0": -8.0, "HISS": -9.4, "HSE06, relaxed": -7.7}, "range_in_decades": 2.2, "H's_rate_over_D's": 1.7}, "250 °C": {"prefactor_THz": 25.0, "log10_of_the_rate_per_second": {"r²SCAN": -1.4, "HSE06": -1.7, "DD-PBE0": -2.0, "HISS": -2.9, "HSE06, relaxed": -1.8}, "range_in_decades": 1.5, "H's_rate_over_D's": 1.6}, "400 °C": {"prefactor_THz": 21.0, "log10_of_the_rate_per_second": {"r²SCAN": 1.8, "HSE06": 1.6, "DD-PBE0": 1.4, "HISS": 0.6, "HSE06, relaxed": 1.6}, "range_in_decades": 1.2, "H's_rate_over_D's": 1.5}}}]}], "note_on_the_runs": "A run of rough relaxations has up to four, with the time of all and the steps of the longest.", "run_times": ["rough r²SCAN relaxations of a search, in our DFT code, 9 runs (162 atoms): 391 to 1,438 s each on 4 vCPUs (AMD EPYC, Intel Xeon).", "rough r²SCAN bands, with their saddles and descents, in our DFT code, 20 runs (162 atoms): 112 to 5,632 s each on 4 vCPUs (AMD EPYC, Intel Xeon).", "rough r²SCAN bands, with their saddles and descents, in our DFT code, 2 runs (162 atoms): 1,060 to 1,531 s each on 8 vCPUs (AMD EPYC, Intel Xeon).", "r²SCAN saddle search and single point, in our DFT code, 3 runs (162 atoms): 293 to 780 s each on 8 vCPUs (Intel Xeon).", "single points in HSE06, DD-PBE0, HISS, with the search for lower states, in our DFT code, 5 runs (162 atoms): 38 to 49 s each on one H100.", "HSE06 saddle search and single point, in our DFT code, 2 runs (162 atoms): 23 to 28 s each on one H100.", "r²SCAN relaxation and single point, in our DFT code, 3 runs (162 atoms): 452 to 494 s each on 8 vCPUs (Intel Xeon).", "single points in HSE06, DD-PBE0, HISS, with the search for lower states, in our DFT code (162 atoms): 936 s on 16 vCPUs (AMD EPYC).", "HSE06 relaxation and single point, in our DFT code, 3 runs (162 atoms): 23 to 37 s each on one H100.", "the whole cell's rough r²SCAN force constants, by finite differences, in our DFT code, 4 runs (162 atoms): 156 to 177 s each on one H100.", "HSE06 saddle search and single point, in our DFT code (162 atoms): 652 s on 16 vCPUs (AMD EPYC)."]}